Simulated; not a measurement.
{"formula": "ScHf2Rh5", "space_group": "Pbam", "property": "orbital make-up of the electronic states", "method": {"name": "r²SCAN, with Löwdin's projections of the states", "program": "our DFT code", "known_error": "In our tests on 61 crystals, our DFT code and VASP agreed within 0.05 eV on a centre and 1 point on a share nine times in ten, but another choice of orbitals often changes a share by 10 to 60% of itself, and typically moves a centre by 0.1 eV, or by 0.3 for an early metal's d and 0.7 for a metal's p."}, "notes": ["Our DFT code projects the states on free atoms' orbitals, made orthogonal by Löwdin's method, and our own script averages over energy, so counts and shares are approximate.", "A shell's centre is the mean energy of the middle 80% of its filled states, over all its element's atoms, and its marks are the means around their 10% and 90% points. Its count includes its share of the bonds, so a formally empty shell has one too.", "Energies are from the Fermi level, and states are counted down to −12 eV, or −17 for Sc 3d and Hf 5d. A shell may have gaps between its marks, so its centre is a mean and needn't be a level. Weight in a distant band can pull a mark far out, and the centre too.", "Densities of states are of both spins, and are converged to about 5%, except beside narrow peaks and in dips. Those at the Fermi level are averaged over about 0.1 eV, so beside a steep edge they take in its tail.", "The rest of the states lies in shells that aren't named, such as most elements' outer s, or in no orbital, as between the atoms. Most metals' empty p shells aren't projected on, so their neighbours' counts and shares take in part of that weight.", "The d shell of Sc is wide enough to take in part of the neighbours' states, so its weight in the filled states and at the Fermi level can be too high.", "These states are calculated without spin–orbit coupling, which would split Hf 5d."], "values": {"filled_shells": {"Sc 3d": {"electrons_per_atom": 1.8, "centre_eV": -2.59, "lower_mark_eV": -4.4, "upper_mark_eV": -0.7}, "Hf 5d": {"electrons_per_atom": 2.8, "centre_eV": -2.96, "lower_mark_eV": -4.7, "upper_mark_eV": -0.8}, "Rh 4d": {"electrons_per_atom": 8.3, "centre_eV": -2.6, "lower_mark_eV": -4.3, "upper_mark_eV": -0.9}}, "states_at_the_fermi_level_per_eV_per_atom": 0.63, "mean_states_per_eV_per_atom_in_ranges_from_the_fermi_level": {"−1.5 to 0 eV": 0.94, "−0.3 to 0 eV": 0.65, "0 to 0.3 eV": 0.47, "0 to 1.5 eV": 0.43}, "shares_at_the_fermi_level_percent": {"Rh 4d": 71, "Hf 5d": 13, "Sc 3d": 4, "the rest": 13}, "states_at_the_fermi_level_per_eV_per_atom_of_its_element": {"Sc 3d": 0.18, "Hf 5d": 0.32, "Rh 4d": 0.71}}, "structure": {"cell": {"a": 5.542, "b": 10.837, "c": 4.232}, "sites": [["Sc", "2a", 0, 0, 0], ["Hf", "4h", 0.1584, 0.3556, 0.5], ["Rh", "2c", 0, 0.5, 0], ["Rh", "4g", 0.0949, 0.7541, 0], ["Rh", "4h", 0.182, 0.1086, 0.5]], "relaxed_in": "r²SCAN", "starting_structure": "a guess, made by putting other elements into another crystal's structure, and relaxing or resizing it with learned potentials"}, "ground_state": {"method": "r²SCAN", "program": "our DFT code", "energy_above_hull_meV_per_atom": 18, "magnetic_order": "none"}, "notes_on_the_results": {"notes": ["Within 1.5 eV of the Fermi level the density of states, per eV and atom and averaged over about 0.1 eV, is highest (1.53) at the lower end of that range. Within 1.5 eV of the Fermi level it is lowest (0.16) at +0.65 eV."]}, "run_times": {"this_property": ["Our DFT code, r²SCAN single point with density of states (16 atoms, 252 k-points, 1,152-point k-mesh for the density of states): 48 s on 16 vCPUs (AMD EPYC)."]}}